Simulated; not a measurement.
{"reaction": "Pt(CH3)3Cp + CH3C(O)OH → Pt(CH3C(O)O)(CH3)2Cp + CH4", "what": "Protolysis in the gas: the CH3C(O)O of CH3C(O)OH takes the place of CH3 on Pt, and that leaves with its H.", "abbreviations": {"Cp": "cyclopentadienyl, C5H5", "CH3C(O)O": "acetate"}, "about": "One reaction of two uncharged molecules in the gas. The first is a precursor for atomic layer or chemical vapour deposition, a fragment of one or the product of its earlier exchanges, and the other a co-reactant, etchant, by-product or radical that it may meet. Such reactions run where doses overlap, and are only analogues of those on a surface. The reaction was listed by rule, so the same pair may react faster in another way, and its molecules may never have been made. Each is taken as a monomer, though some, such as BH3 and many of Al's, dimerise. Formulas show which atoms are joined, and no multiple bonds.", "method": {"program": "PySCF 2.15.1, in Gaussian basis sets with density fitting. Elements beyond Kr have scalar-relativistic core potentials, and lighter ones no relativity.", "search": "The learned potential OrbMol-v2 searched each molecule's shapes, conformers and spins. It sought the path from random guesses with the bonds half made, and by drawing the free molecules together, and followed each saddle down on both sides. Isomers of one complex are taken to interconvert freely.", "structures": "The lowest few forms of each molecule and the lowest path's saddles were relaxed in ωB97X-D3(BJ), in def2-TZVP with def2-SVP on C and H. So were that path's intermediates, and the reactants' complex and the deepest one where the potential binds them by over 34 kJ/mol, in one whole spin. That functional also gave the harmonic vibrations (by finite differences), the dipoles, the Mayer bond orders and the Hirshfeld charges, whose free atoms are spherical, spin-restricted Hartree–Fock ones.", "energies": "Single points on those structures in def2-TZVPD, with no counterpoise correction. ωB97M-V is the main method, and each molecule has the spin that is lowest in it. Open shells are unrestricted, and so is a singlet saddle, pair's complex or molecule with a partly filled d shell, where ωB97X-D3(BJ) finds that lower. Those states were tested for stability only in that functional, from which the others start. The d⁰ molecules of Cr, Ru and Os were tested too, unless a doubt says otherwise, but are taken as open shells only where all four functionals prefer that by 8 kJ/mol or more, since exact exchange favours it. Other singlet molecules are restricted and untested. r²SCAN has no exact exchange, and usually puts barriers too low. Spin–orbit coupling is left out, but for the levels of free O, OH and halogen atoms, which are from separate first-order PBE0 runs in our DFT code.", "thermal_terms": "Ideal gases at 1 bar, of rigid rotors with unscaled harmonic vibrations, each in one conformer. The entropy of modes under about 100 cm⁻¹ is damped by Grimme's formula. All the methods share these terms.", "rates": "Transition-state theory from the free reactants over each saddle, with Eckart's tunnelling. That is in series with their meeting, as hard spheres 5 Å across, and with the products' parting, by detailed balance with such a meeting (or for a single product, with its falling apart at kT/h). They're forward rates, in the limit of high pressure, with any complex in a steady state. An error of 10 kJ/mol changes one eightfold at 300 °C. The shared entropies' error can be tenfold too, and isn't in the spread."}, "known_errors": ["Against measurements on small molecules, ωB97M-V missed three of our five marks. Its reaction enthalpies are off by 7 kJ/mol on average (8%) in 27 cases with no transition metal, which passed, and by 20 (24%) in 14 with one, which missed. Its 16 rates of abstraction are off threefold on average, which passed. Its 12 other rates are off twentyfold, and their changes between like cases by 106%, which missed. The worst are its only two of transition metals: Ti(NMe2)4 with NH3 is ten million times too slow, for no known reason, and Fe(CO)4 with H2, which changes spin, 20,000 times too fast. Its 20 activation energies are off by 7 kJ/mol (42%), which missed. In that order CCSD(T), which lacks that Ti case, is off by 6%, 16%, elevenfold, eightfold and 21%. Four more cases have no calculated rate. Nearly all the rates are of silanes and germanes, and none is of Mo, W, Ru, Rh or Ir, nor of an exchange between centres, a silylation, an addition to an oxo or a transfer of O.", "In 47 random cases with a rate, most of them small, a separate search from other random starts gave one over ten times higher in 1 (2%), by 300,000 times, and over ten times lower in 2.", "DFT refines only the potential's lowest saddle for a stage, unless that fails. "], "molecules": {"Pt(CH3)3Cp": {"spin": "singlet", "reacting_bonds": ["Pt–C 2.05 Å, order 0.94"], "charges_e": ["Pt +0.49"], "dipole_D": 1.34, "symmetry_number": 1}, "CH3C(O)OH": {"spin": "singlet", "reacting_bonds": ["H–O 0.97 Å, order 0.95"], "dipole_D": 1.77, "symmetry_number": 1}, "Pt(CH3C(O)O)(CH3)2Cp": {"spin": "singlet", "reacting_bonds": ["Pt–O 2.03 Å, order 0.56; summed over that group's 2 donor atoms, 0.65"], "charges_e": ["Pt +0.56"], "dipole_D": 3.53, "symmetry_number": 1}, "CH4": {"spin": "singlet", "reacting_bonds": ["H–C 1.10 Å, order 1.00"], "dipole_D": 0.0, "symmetry_number": 12}}, "reaction_enthalpy_at_298_K_kJ_mol": {"ωB97M-V": -18.3, "PW6B95-D3(BJ)": -22.4, "PBE0-D3(BJ)": -13.9, "r²SCAN-D4": -27.8, "range": "13.9 kJ/mol, 67% of their mean size", "signs": "agree"}, "of_which_zero_point_kJ_mol": -4.4, "reaction_entropy_at_298_K_J_mol_K": -43.9, "ωB97M-V_reaction_free_energy_at_1_bar_kJ_mol": {"100 °C": -1.7, "200 °C": 3.0, "300 °C": 7.8, "400 °C": 12.7}, "paths": [{"whole_spin": "singlet", "tries": 240, "path": "The lowest found. A lower one may exist.", "stages": [{"saddle_between": "the reactants' complex and the products' complex, by descents on the potential, whose saddle is like this one", "imaginary_mode_cm-1": "1352i", "enthalpy_over_the_free_reactants_at_298_K_kJ_mol": {"ωB97M-V": 122.9, "PBE0-D3(BJ)": 109.5, "r²SCAN-D4": 89.7, "range": "33.2 kJ/mol, 31% of their mean size", "signs": "agree"}, "of_which_zero_point_kJ_mol": -9.6, "entropy_at_298_K_J_mol_K": -188.6, "parting": ["Pt–C 2.29 Å, order 0.47", "H–O 1.26 Å, order 0.42"], "forming": ["Pt–O 2.18 Å, order 0.33; summed over that group's 2 donor atoms, 0.36", "H–C 1.42 Å, order 0.44"], "charge_on_the_first_reactants_atoms_e": 0.13, "structure_Å": "Pt 0.00 0.00 0.00; C -1.54 -0.76 -1.08; H -1.38 -1.82 -1.32; H -2.44 -0.65 -0.45; H -1.72 -0.21 -2.01; C 0.73 -2.17 0.08; H 1.53 -2.76 0.58; H -0.18 -2.45 0.63; H 0.66 -2.54 -0.95; C 0.92 0.51 -1.71; H 1.82 1.08 -1.43; H 1.20 -0.41 -2.25; H 0.26 1.13 -2.33; C -3.20 2.06 -0.06; H -4.20 2.18 -0.47; C -2.89 1.73 1.34; H -3.64 1.59 2.12; C -1.54 1.67 1.50; H -1.00 1.50 2.43; C -0.90 1.86 0.17; H -0.06 2.59 0.14; C -2.03 2.16 -0.74; H -1.93 2.39 -1.81; C 3.82 1.00 1.95; H 3.54 2.00 2.31; H 4.09 0.36 2.80; H 4.69 1.06 1.29; C 2.66 0.36 1.22; O 1.53 0.91 1.25; O 2.88 -0.73 0.60; H 1.76 -1.22 0.29"}], "lowest_complexes_found": [{"what": "the products' complex", "enthalpy_over_the_free_reactants_at_298_K_kJ_mol": {"ωB97M-V": -24.3, "PW6B95-D3(BJ)": -28.5, "PBE0-D3(BJ)": -19.8, "r²SCAN-D4": -32.2, "range": "12.4 kJ/mol, 47% of their mean size", "signs": "agree"}, "entropy_at_298_K_J_mol_K": -147.2, "parting": ["Pt–C 4.01 Å, order 0.03", "H–O 2.46 Å, order 0.00"], "forming": ["Pt–O 2.03 Å, order 0.54; summed over that group's 2 donor atoms, 0.63", "H–C 1.10 Å, order 0.98"], "charge_on_the_first_reactants_atoms_e": 0.34}]}], "rates": {"°C": [100, 200, 300, 400], "log10_rate_constant_cm3_per_molecule_and_s": {"ωB97M-V": [-32.9, -29.4, -27.0, -25.3], "PBE0-D3(BJ)": [-31.0, -27.9, -25.8, -24.2], "r²SCAN-D4": [-28.2, -25.7, -24.0, -22.7], "range": [4.7, 3.7, 3.0, 2.6]}, "ωB97M-V_log10_chance_per_collision": [-23.4, -19.9, -17.6, -15.9], "ωB97M-V_limited_at_300_°C_by": "a saddle", "ωB97M-V_tunnelling_factor_at_the_highest_saddle": [4.3, 2.3, 1.7, 1.5]}, "doubts": ["Some of these results are doubtful; see the notes after them."], "notes_on_the_results": {"doubts": ["The singlet saddle didn't converge in PW6B95-D3(BJ)."]}, "run_times": ["search over shapes, conformers and spins, with the learned potential OrbMol-v2, 3 runs (5 to 23 atoms): 9 to 211 s each on 4 vCPUs (AMD EPYC, Intel Xeon).", "ωB97X-D3(BJ) relaxations and vibrations, and single points in four functionals, in PySCF (23 atoms): 1,538 s on 8 vCPUs (AMD EPYC).", "ωB97X-D3(BJ) relaxations and vibrations, and single points in four functionals, in PySCF, 2 runs (5 to 8 atoms): 15 to 142 s each on 4 vCPUs (AMD EPYC).", "search over shapes, conformers and spins, with the learned potential OrbMol-v2 (26 atoms): 182 s on 16 vCPUs (AMD EPYC).", "ωB97X-D3(BJ) relaxations and vibrations, and single points in four functionals, in PySCF (26 atoms): 2,860 s on 16 vCPUs (AMD EPYC).", "search for a reaction's path, with the learned potential OrbMol-v2, 2 runs (31 atoms): 2,520 to 3,052 s each on 16 vCPUs (AMD EPYC).", "ωB97X-D3(BJ) saddle search and vibrations, and single points in four functionals, in PySCF (31 atoms): 4,978 s on 16 vCPUs (AMD EPYC).", "ωB97X-D3(BJ) relaxation of a complex, its vibrations, and single points in four functionals, in PySCF (31 atoms): 5,725 s on 16 vCPUs (Intel Xeon)."]}